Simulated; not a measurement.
{"property": "nucleation of a metal on a surface: a small cluster, flat against heaped", "metal": "Au", "atoms": 4, "substrate": "bare MgO(100)", "series": ["Au clusters on bare MgO(100), by the number of atoms", "Clusters of 4 atoms on bare MgO(100), by the metal", "Clusters of 4 Au atoms, by the substrate"], "slab": "The slab was cut from the bulk crystal, with 3 planes, of which the lowest is held. Its back is bare and relaxed. Its cell has 96 atoms.", "method": "Plane-wave PAW DFT, with a dipole correction, a 2×2 k-mesh shifted off Γ and 0.03 eV of Gaussian smearing, from which the energies are extrapolated to none. r²SCAN+rVV10 (cutoff 570 eV) chose the structures. PBEsol (510 eV) and rev-vdW-DF2 (510 eV) relaxed those again wherever they give a value, with no wider search. All are on r²SCAN+rVV10's lattice. HSE06+D3(BJ) (510 eV) gives single points on r²SCAN+rVV10's structures. In the DFT code each final energy had a search for lower electronic states with collinear spins, which doesn't try every magnetic order. There is no spin–orbit, zero-point or thermal term, and no vibrations were calculated. The free atom is in each method's lowest state, which needn't be the real atom's.", "search": "The learned potentials PET-MAD-S v1.6.0 and PET-OMat-S v1.0.0 (with D3) and a third one relaxed 486 random, grown and altered starts, and any that split or came within 4.3 Å of its periodic image was dropped. r²SCAN+rVV10 at 450 eV on a 1×1 k-mesh shifted off Γ began to relax 15 of their low structures, and went on with 5, of which 3 had the full settings. A potential also chose some of the relaxations' steps, but every structure here ends on DFT's own forces (at most 0.06 eV/Å, or 0.08 in the other relaxed methods).", "definitions": "A cluster is heaped if an atom sits on top of others, or stands over 1.2 Å above one and clearly further from the slab, so an upright one counts. Any other is called flat, and can be tilted, puckered or even three-dimensional. Either may be a saddle. One under which a bond of the slab has parted counts apart, as reacted. Reactions, alloying and defects weren't searched for. But for their difference, the energies are of the lower of flat and heaped, and a positive binding is a gain.", "known_errors": "This method missed our own marks against measurements. In r²SCAN+rVV10, dimers' binding on metals had a median error of 47% (0.09 eV; always guessing the measured median gives 34%), too strong in 6 of 14, with the right sign in 10 of 11 changes over 0.1 eV. Lone atoms' binding, nearly all on metals, had a median error of 26% (0.53 eV; always guessing the measured median gives 15%), too strong in 21 of 26, with the right sign in 48 of 62 changes over 0.1 eV. Whether the flat cluster of six is the lower gave the observed wetting in 50 of 59 pairs, and wrongly said 'wets' in 9 and 'does not wet' in 0, while guessing that metals alone are wetted gets 50. No nitride, silica or passivated face was among these. A search of twice the effort from another seed, on 25 random pairs of this sort, ended over 0.1 eV lower for 8 of 129 structures and as much higher for 1 (by at most 1.2 eV, or 11% of that one's binding against free atoms). It found 6 forms that the first hadn't, and missed 3. With a denser mesh (and a metal one layer thicker) or a wider sheet, the binding per atom of 12 clusters of four against free atoms moved by at most 0.09 eV (2%). Heaped less flat moved by at most 0.11 eV (10% of its mean size), but for one case whose new search missed the lowest heap, by 2.0 eV.", "doubts": ["Some of these results are doubtful; see the notes after them."], "note": "Its flat form's atoms differ in height by 1.0 Å, so that form isn't a level layer.", "energies_eV": {"heaped less flat, for the whole cluster (positive if flat is lower)": {"r²SCAN+rVV10": -0.59, "PBEsol": -0.62, "rev-vdW-DF2": -0.58, "HSE06+D3(BJ)": -0.47}, "binding per atom, against lone adatoms": {"r²SCAN+rVV10": 1.09, "PBEsol": 1.23, "rev-vdW-DF2": 1.11, "HSE06+D3(BJ)": 1.08}, "binding of the last atom, against a lone adatom": {"r²SCAN+rVV10": 1.93, "PBEsol": 2.09, "rev-vdW-DF2": 1.94}, "energy per atom over the bulk metal": {"r²SCAN+rVV10": 1.38, "PBEsol": 1.32, "rev-vdW-DF2": 1.18}, "binding per atom, against free atoms": {"r²SCAN+rVV10": 2.44, "PBEsol": 2.41, "rev-vdW-DF2": 2.19, "HSE06+D3(BJ)": 2.23}, "binding against two clusters, of 2 and 2 atoms": {"r²SCAN+rVV10": 0.87, "PBEsol": 0.82, "rev-vdW-DF2": 0.67, "HSE06+D3(BJ)": 0.75}}, "agreement_on_the_sign": {"heaped less flat, for the whole cluster (positive if flat is lower)": "all 4 methods agree", "binding per atom, against lone adatoms": "all 4 methods agree"}, "structures_in_r²SCAN+rVV10": {"surface_cell_ang": [[11.87, 0.0], [0.0, 11.87]], "flat": {"shape": "three-dimensional", "raised_atoms": 0, "distances_between_neighbours_ang": [2.54, 2.62, 2.62, 2.69], "each_atom's_nearest_in_the_slab_ang": ["Mg 2.79, O 3.04", "O 3.32", "O 2.30", "O 2.30"], "heights_over_the_clean_slab's_highest_atom_but_H_ang": [2.73, 3.18, 2.19, 2.19], "largest_move_of_a_slab_atom_but_H_ang": 0.12, "bader_charge_e": -0.55, "atoms'_Hirshfeld_moments_muB": [0.0, 0.0, 0.0, 0.0], "moment_of_the_cell_muB": 0.0, "highest_filled_and_lowest_empty_level_on_the_mesh_from_the_vacuum_eV": [-5.68, -3.89], "binding_within_the_cluster_lifted_off_and_frozen_eV": 6.44, "binding_of_that_frozen_cluster_to_the_slab_eV": 2.73, "distance_to_its_periodic_image_ang": 8.1, "atoms_from_its_middle_ang": ["Au 2.04 2.04 0.16", "Au 0.27 0.27 0.61", "Au -0.20 -2.11 -0.38", "Au -2.11 -0.20 -0.38"], "nearest_slab_atoms_ang": ["O -3.04 -0.01 -2.47", "O -0.01 -3.04 -2.47", "Mg -1.52 -1.52 -2.66", "Mg 1.46 1.46 -2.51", "Mg -1.46 1.50 -2.60", "Mg 1.50 -1.46 -2.60", "O 2.96 2.96 -2.59", "O -0.02 -0.02 -2.68"]}, "heaped": {"shape": "planar", "raised_atoms": 2, "distances_between_neighbours_ang": [2.51, 2.53, 2.62, 2.81], "each_atom's_nearest_in_the_slab_ang": ["O 3.54", "O 2.40, Mg 2.74, Mg 2.74", "O 2.10", "O 4.63"], "heights_over_the_clean_slab's_highest_atom_but_H_ang": [3.44, 2.21, 2.14, 4.66], "largest_move_of_a_slab_atom_but_H_ang": 0.1, "bader_charge_e": -0.51, "atoms'_Hirshfeld_moments_muB": [0.0, 0.0, 0.0, 0.0], "moment_of_the_cell_muB": 0.0, "highest_filled_and_lowest_empty_level_on_the_mesh_from_the_vacuum_eV": [-5.48, -3.1], "binding_within_the_cluster_lifted_off_and_frozen_eV": 6.59, "binding_of_that_frozen_cluster_to_the_slab_eV": 3.16, "distance_to_its_periodic_image_ang": 7.2, "atoms_from_its_middle_ang": ["Au -0.66 0.00 0.32", "Au -2.85 -0.01 -0.90", "Au 1.84 0.00 -0.97", "Au 1.66 0.01 1.55"], "nearest_slab_atoms_ang": ["O 2.15 -0.01 -3.05", "O -3.85 -0.01 -3.08", "Mg -2.29 1.50 -3.12", "Mg -2.29 -1.52 -3.12", "Mg 0.60 1.52 -3.15", "Mg 0.60 -1.54 -3.15", "O -0.80 -0.01 -3.21", "Mg 3.65 1.52 -3.13", "Mg 3.65 -1.53 -3.13"]}}, "states_in_HSE06+D3(BJ)": {"flat": {"moment_of_the_cell_muB": 0.0, "highest_filled_and_lowest_empty_level_on_the_mesh_from_the_vacuum_eV": [-5.73, -3.46]}, "heaped": {"moment_of_the_cell_muB": 0.0, "highest_filled_and_lowest_empty_level_on_the_mesh_from_the_vacuum_eV": [-5.6, -2.74]}, "clean slab": {"band_edges_from_the_vacuum_on_a_2x2_mesh_through_Gamma_eV": [-6.11, -1.22]}, "D3's_part_of_heaped_less_flat_which_can_jump_with_coordination_eV": 0.31}, "lone_adatom": {"binding_against_the_free_atom_eV": {"r²SCAN+rVV10": 1.34, "PBEsol": 1.18, "rev-vdW-DF2": 1.08, "HSE06+D3(BJ)": 1.16}, "in_r²SCAN+rVV10": {"each_atom's_nearest_in_the_slab_ang": ["O 2.20"], "heights_over_the_clean_slab's_highest_atom_but_H_ang": [2.18], "largest_move_of_a_slab_atom_but_H_ang": 0.05, "bader_charge_e": -0.31, "atoms'_Hirshfeld_moments_muB": [0.7], "moment_of_the_cell_muB": 1.0, "highest_filled_and_lowest_empty_level_on_the_mesh_from_the_vacuum_eV": [-5.02, -3.44]}}, "free_atom's_unpaired_electrons": {"r²SCAN+rVV10": 1.0, "PBEsol": 1.0, "rev-vdW-DF2": 1.0, "HSE06+D3(BJ)": 1.0}, "bulk_metal_cohesive_energy_eV": {"r²SCAN+rVV10": 3.82, "PBEsol": 3.73, "rev-vdW-DF2": 3.37}, "clean_slab_in_r²SCAN+rVV10": {"band_edges_from_the_vacuum_on_a_2x2_mesh_through_Gamma_eV": [-5.46, -1.36]}, "other_runs": "Those of the lone adatom, the clean slab and the other references are in this pair's record of two atoms, and each smaller cluster's in its own.", "notes_on_the_results": {"doubts": ["The program questioned the state or energy of the flat cluster of 3 in r²SCAN+rVV10 (unconfirmed_state)."]}, "run_times": ["relaxations with a learned potential, and not DFT, 5 runs (100 atoms): 1 to 18 s each on one shared H100.", "search for a cluster's structures on the learned potential PET-MAD-S v1.6.0 (100 atoms): 305 s on 8 vCPUs (Intel Xeon).", "search for a cluster's structures on the learned potential PET-OMat-S v1.0.0 (100 atoms): 231 s on 8 vCPUs (Intel Xeon).", "r²SCAN+rVV10 points of a first look at a cluster, in the DFT code, 7 runs (100 atoms): 100 to 314 s each on 8 vCPUs (AMD EPYC, AMD EPYC 9755, Intel Xeon).", "r²SCAN+rVV10 points of a first look at a cluster (first steps chosen on PET-OMat-S v1.0.0, corrected to them), in the DFT code, 3 runs (100 atoms): 136 to 315 s each on 8 vCPUs (AMD EPYC, AMD EPYC 9755).", "r²SCAN+rVV10 points of a first look at a cluster (first steps chosen on PET-MAD-S v1.6.0, corrected to them), in the DFT code, 5 runs (100 atoms): 113 to 700 s each on 8 vCPUs (AMD EPYC, Intel Xeon).", "r²SCAN+rVV10 points that relax a cluster, in the DFT code, 3 runs (100 atoms): 30 to 136 s each on 8 vCPUs (AMD EPYC, Intel Xeon).", "r²SCAN+rVV10 points that relax a cluster (first steps chosen on PET-OMat-S v1.0.0, corrected to them), in the DFT code (100 atoms): 83 s on 8 vCPUs (Intel Xeon).", "r²SCAN+rVV10 points that relax a cluster, with the search for lower states, in the DFT code (100 atoms): 262 s on 16 vCPUs (AMD EPYC).", "r²SCAN+rVV10 points that relax a cluster, with the search for lower states (first steps chosen on PET-OMat-S v1.0.0, corrected to them), in the DFT code, 2 runs (100 atoms): 192 to 540 s each on 16 vCPUs (AMD EPYC, Intel Xeon).", "PBEsol points that relax a cluster, with the search for lower states, in the DFT code (100 atoms): 139 s on 16 vCPUs (AMD EPYC).", "rev-vdW-DF2 points that relax a cluster, with the search for lower states, in the DFT code (100 atoms): 150 s on 16 vCPUs (AMD EPYC).", "HSE06+D3(BJ) single point of a cluster on its slab, with the search for lower states, in the DFT code, 2 runs (100 atoms): 1,006 to 2,679 s each on 32 vCPUs (AMD EPYC, Intel Xeon).", "r²SCAN+rVV10 single points of a cluster lifted off its slab, with the search for lower states, in the DFT code, 2 runs (4 atoms): 164 to 175 s each on 8 vCPUs (Intel Xeon).", "PBEsol points that relax a cluster, with the search for lower states (first steps chosen on PET-OMat-S v1.0.0, corrected to them), in the DFT code (100 atoms): 185 s on 16 vCPUs (AMD EPYC 9755).", "rev-vdW-DF2 points that relax a cluster, with the search for lower states (first steps chosen on PET-OMat-S v1.0.0, corrected to them), in the DFT code (100 atoms): 211 s on 16 vCPUs (Intel Xeon)."]}